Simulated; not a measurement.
{"formula": "Cs2H2As2O7", "space_group": "C2/c", "property": "Bader charges", "method": {"name": "r²SCAN, with Bader's analysis of the density", "program": "our DFT code", "known_error": "In our tests on over 100 crystals, our DFT code's and VASP's mean charges of an element differed by 0.01 e in the median, and by about 0.3 e at most, in perchlorates, where our DFT code's match a calculation with all the electrons."}, "notes": ["A Bader charge is not an oxidation state: in a salt it's usually smaller, and in an alloy it also counts how the atoms share the space.", "Our own script averages the atoms' charges, and gives any maximum of the density on a bond between two like atoms of a non-metal or metalloid to those atoms.", "The remaining notes are on the crystal's structure and ground state.", "The gap in r²SCAN is typically 20 to 30% too narrow, by our tests."], "structure": {"cell": {"a": 8.193, "b": 9.238, "c": 11.835, "beta": 90.73}, "sites": [["Cs", "8f", 0.007, 0.2287, 0.021], ["H", "8f", 0.1775, 0.1991, 0.7365], ["As", "8f", 0.1907, 0.4875, 0.7364], ["O", "4e", 0, 0.4215, 0.25], ["O", "8f", 0.1858, 0.3357, 0.811], ["O", "8f", 0.1862, 0.107, 0.6893], ["O", "8f", 0.232, 0.4804, 0.6009]], "relaxed_in": "r²SCAN", "starting_structure": "a guess, made by putting other elements into another crystal's structure, and relaxing or resizing it with learned potentials"}, "values": {"mean_charges_e": {"Cs": 0.91, "H": 0.65, "As": 2.77, "O": -1.24}, "mean_basin_volumes_Å3": {"Cs": 36.6, "H": 1.3, "As": 8.3, "O": 18.5}}, "ground_state": {"method": "r²SCAN", "program": "our DFT code", "energy_above_hull_meV_per_atom": 0, "magnetic_order": "none"}, "run_times": {"this_property": ["Our DFT code, r²SCAN single point with Bader charges (26 atoms, 96 k-points): 29 s on 16 vCPUs (Intel Xeon)."]}}